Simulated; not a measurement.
{"formula": "Ag2Nb2(P2O7)3", "space_group": "P6_3/m", "property": "band gap", "method": {"name": "HSE06, without phonons or spin–orbit coupling, but for the values that name the coupling", "program": "dft", "known_error": "In our tests on 25 oxides of early transition metals to which it gave 2 to 4 eV, HSE06 missed the measured gap, mostly an edge of absorption, by 0.4 eV on average, and was usually too wide."}, "structure": {"cell": {"a": 9.076, "c": 12.809}, "sites": [["Ag", "2a", 0, 0, 0.25], ["Ag", "2b", 0, 0, 0], ["Nb", "4f", "1/3", "2/3", 0.0213], ["P", "12i", 0.0201, 0.3653, 0.635], ["O", "6h", 0.4438, 0.3963, 0.25], ["O", "12i", 0.059, 0.2263, 0.6276], ["O", "12i", 0.1378, 0.5222, 0.5689], ["O", "12i", 0.1665, 0.6876, 0.1085]], "relaxed_in": "r²SCAN", "starting_structure": "a guess, made by putting other elements into another crystal's structure, and relaxing or resizing it with learned potentials"}, "values": {"band_gap_eV": 2.6, "gap_type": "direct", "valence_top_at": "Γ", "conduction_bottom_at": "Γ", "least_direct_gap_eV": 2.6, "band_gap_with_spin_orbit_eV": 2.5}, "ground_state": {"method": "r²SCAN", "program": "dft", "energy_above_hull_meV_per_atom": 0, "band_gap_eV": 1.39, "magnetic_order": "none"}, "notes_on_the_results": {"notes": ["The gap with spin–orbit coupling is HSE06's, less the 0.10 eV that the coupling takes from the gap in r²SCAN on this structure."]}, "run_times": {"this_property": ["HSE06 single point with band energies (62 atoms, 2×2×2 k-mesh, bands at 2 k-points): 23 s on 32 vCPUs (AMD EPYC).", "r²SCAN+SOC single point with band energies (62 atoms, 18 k-points, with a search for the band edges over many further k-points): 50 s on 16 vCPUs (AMD EPYC).", "Together these used 26 vCPU-minutes.", "Of these, the runs added for a study of the band edges with spin–orbit coupling (methods run: r²SCAN+SOC) used 13 vCPU-minutes.", "A calculation may also rest on runs that weren't added for it."]}}